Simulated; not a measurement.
{"material": "Pm-3m LaZn(110) on R3c BaB₂O₄(11-20)", "family": "metals on semiconductors and insulators", "design": {"substrate": "BaB2O4", "film": "LaZn", "fit": 1}, "method": "One abrupt interface between two stoichiometric slabs in vacuum, at 0 K, with the film strained to the substrate. Indices are on the axes of each space group's standard setting. Each crystal was relaxed beforehand in r²SCAN+rVV10 in VASP. The learned potential PET-MAD ranked its faces and endings, and with D3 chose the arrangement, and but for magnetic metals and some other magnets set the film's thinning and inner displacements and each slab's far face, which DFT holds as they are. r²SCAN+rVV10 in our DFT code (PAW, 480 eV, dipole correction) relaxed up to 6 Å on each side of the interface, and the same atoms of each slab alone, for up to three pairs of endings. The values are those of the pair with the highest work of separation less the cost of its two cuts, which is the potential's less what the bare slabs gain in DFT. Band edges are those of the unstrained bulk crystals in HSE06, plus any spin–orbit shift from r²SCAN in VASP, lined up by the atoms' potentials in each slab's middle, and followed to the interface along any field there.", "check_against_measurements": {"summary": "The barriers were compared with published measurements on 249 pairs, whatever face was measured and with a pair's two barriers related by its measured gap, and were 0.45 eV off for electrons and 0.53 for holes (root mean square), with the largest misses on wide gaps. Their differences between two substrates under one metal beat predicting none, though for electrons only narrowly without the gaps of over 5 eV, but those between two metals on one substrate didn't: they were 0.44 eV off against 0.38, though 70% of those measured at 0.2 eV or more had the right sign. The works were compared with those of 62 pairs, mostly from liquid drops on ceramics or glass and then raised by 28% (the median by which the solid metals' calculated surface energies exceed their liquids' measured surface tensions), and were 0.76 J/m² too high on average, most of all on nitrides, SiC and diamond, and their differences were worse than predicting none (1.04 against 0.54 J/m²). The dipole is unchecked. Where two metals' barriers were calculated to differ by 0.65 eV or more, the measured difference was typically a third of that, so a ranking of metals is the calculation's, and may not hold in real contacts. The 25 electron barriers that were calculated at 0.6 eV or less, with 1.5 eV or more for holes, were 0.5 eV too low on average. About a fifth of the library was added after this comparison: most of its magnets, ordered alloys and semimetals, every crystal of over 24 atoms, and those with Pr, Nd or a noble gas. Eleven electron barriers with those metals, seven of them Cr's, were then 0.77 eV off, or 0.43 without Cr on BN, which was 2.2 eV too low. Three more were stopped unfinished.", "properties": {"electron barrier": {"bar": "missed, with an error in a change of substrate of 0.63 eV, against a bar of 0.40 and 1.31 for predicting no change", "least_change_taken_as_resolved": "0.65 eV"}, "hole barrier": {"bar": "missed, with an error in a change of substrate of 0.80 eV, against a bar of 0.40 and 1.71 for predicting no change", "least_change_taken_as_resolved": "0.8 eV"}}, "failed": {"a barrier's change between two metals on one substrate": "an error of 0.44 eV, against a bar of 0.40 and 0.38 for predicting no change", "work of separation": "an error in a change of 1.04 J/m², against a bar of 0.45 and 0.54 for predicting no change"}}, "known_limit": "Against measurements of liquid metals on crystals with a gap, this method's works of separation did worse than predicting no change. They are those of ideal, clean faces, and can be many times the measured ones, above all on diamond, SiC and nitrides.", "warnings": ["Only those faces of BaB₂O₄ that have small cells were tried, so it may have one of lower energy.", "Nothing tests how far the two crystals would react in time, or whether this interface could be grown. Other faces, endings or oxygen contents can give very different values."], "caution": "Some of these results are doubtful; see the notes after them.", "substrate": {"formula": "BaB2O4", "space_group": "R3c", "lattice_lengths_A": [12.534, 12.534, 12.445], "face": "(11-20)", "cells_in_the_ending": 1, "outer_planes_before_relaxing": "O₂, Ba₂O at 0.5 Å, BaO at 0.9 Å, B₂O₂ at 1.3 Å", "on_the_relaxed_bare_face": "each element's outermost atom lies at a depth of 0.0 Å for O, 0.4 Å for Ba and 1.2 Å for B", "hse06_gap_eV": 6.72, "r2scan_rvv10_gap_without_spin_orbit_coupling_eV": 5.47, "spin_orbit_coupling_included": true, "bare_ionisation_energy_eV": 6.59, "bare_electron_affinity_eV": -0.13}, "film": {"formula": "LaZn", "space_group": "Pm-3m", "lattice_lengths_A": [3.736, 3.736, 3.736], "face": "(110)", "cells_in_the_ending": 1, "outer_planes_before_relaxing": "LaZn, LaZn at 2.6 Å", "on_the_relaxed_bare_face": "each element's outermost atom lies at a depth of 0.0 Å for La and 0.1 Å for Zn", "note": "The lattice lengths are the unstrained crystal's, and the bare levels the strained film's.", "bare_work_function_eV": 3.18}, "fit": "9 cells of LaZn(110) on 2 of BaB₂O₄(11-20), with [001] along [1-102], in 180.1 Å² and 342 atoms; the film is strained by +3.5% and −2.1% in the plane and −0.1% along its normal", "values": {"electron_barrier_eV": 1.16, "hole_barrier_eV": 5.57, "work_of_separation_J_per_m2": 0.91, "shortest_distance_across_A": 2.48, "interface_dipole_eV": 2.16}, "standard_errors": {}, "definitions": {"electron_barrier_eV": "The substrate's conduction edge less the Fermi level.", "hole_barrier_eV": "The Fermi level less the substrate's valence edge.", "work_of_separation_J_per_m2": "The energy to part the interface into two relaxed slabs, with the film still strained.", "shortest_distance_across_A": "The shortest distance between an atom of the substrate and one of the film.", "interface_dipole_eV": "How far joining raises the film's levels against the substrate's, from where a common vacuum level puts them."}, "search": ["the learned potential PET-MAD, with D3's dispersion, relaxed 32 placings, and has a work of separation of 1.14 J/m² for this one", "BaB₂O₄ ends, before relaxing and in one cell of its face, in O₂, Ba₂O at 0.5 Å, BaO at 0.9 Å, B₂O₂ at 1.3 Å", "LaZn ends, before relaxing and in one cell of its face, in LaZn, LaZn at 2.6 Å"], "other_endings": [], "bonding": "shortest distance across 2.48 Å (La–O, the film's atom first); contacts within 1.17 times their covalent radii and 0.7 Å of both atoms' shortest: La–O 7.2 per nm² at 2.48–2.93 Å, La–B 1.1 per nm² at 3.18–3.19 Å, Zn–Ba 5.6 per nm² at 3.31–3.81 Å, La–Ba 1.1 per nm² at 3.66–3.78 Å", "structure": {"cell_A": [[-2.151, 10.797, 0.0], [-16.682, 0.0, 0.0], [0.0, 0.0, 44.8]], "symbols": "O O Ba Ba O O Ba B B O O B O O B O B O O B O O B O O B O B O O B O O B B Ba O O Ba Ba O O O O Ba Ba O O Ba B B O O B O O B O B O O B O O B O O B O B O O B O O B B Ba O O Ba Ba O O O O Ba Ba O O Ba B B O O B O O B O B O O B O O B O O B O B O O B O O B B Ba O O Ba Ba O O O O Ba Ba O O Ba B B O O B O O B O B O O B O O B O O B O B O O B O O B B Ba O O Ba Ba O O O O Ba Ba O O Ba B B O O B O O B O B O O B O O B O O B O B O O B O O B B Ba O O Ba Ba O O O O Ba Ba O O Ba B B O O B O O B O B O O B O O B O O B O B O O B O O B B Ba O O Ba Ba O O La Zn La Zn La Zn La Zn La Zn La Zn La Zn La Zn La Zn La Zn La Zn La Zn La Zn La Zn La Zn La Zn La Zn La Zn La Zn La Zn La Zn La Zn La Zn La Zn La Zn La Zn La Zn La Zn La Zn La Zn La Zn La Zn La Zn La Zn La Zn La Zn La Zn La Zn La Zn La Zn La Zn La Zn La Zn La Zn La Zn", "substrate_atoms": 252, "positions_from_the_learned_potential_A": [[-2.76, 8.43, 7.21], [-8.96, 10.65, 7.6], [-8.98, 7.1, 7.65], [-1.84, 3.11, 7.95], [-2.82, 5.43, 7.92], [-4.26, 2.24, 8.28], [-6.49, 10.38, 8.26], [-2.95, 8.79, 8.44], [-7.21, 0.35, 8.73], [-6.29, 3.55, 8.46], [-4.93, 6.45, 8.52], [-3.7, 5.87, 8.8], [-8.34, 1.17, 8.97], [-8.29, 4.83, 8.76], [-5.16, 2.92, 8.98], [-4.02, 9.53, 8.96], [-7.18, 4.28, 9.24], [-6.8, 7.83, 9.17], [-2.01, 8.36, 9.45], [-5.7, 7.14, 9.46], [-6.41, 0.09, 9.9], [-3.39, 5.73, 10.19], [-17.0, 1.73, 10.22], [-5.01, 3.0, 10.38], [-1.38, 2.5, 10.39], [-4.2, 9.82, 10.32], [-6.92, 4.38, 10.63], [-2.09, 8.66, 10.81], [-5.33, 10.38, 10.73], [-5.23, 7.09, 10.81], [-6.62, 0.65, 11.16], [-7.78, 1.45, 11.27], [-3.17, 9.48, 11.2], [-4.09, 6.38, 11.22], [-5.89, 3.67, 11.26], [-17.73, 5.35, 11.6], [-9.59, 8.18, 11.71], [-5.85, 0.45, 12.2], [-7.06, 8.72, 12.1], [-3.37, 1.82, 12.16], [-3.63, 6.33, 12.46], [-5.72, 3.58, 12.57], [-1.54, 3.58, 13.43], [-7.8, 6.33, 13.54], [-7.55, 1.94, 13.85], [-2.92, 8.84, 13.9], [-1.83, 0.51, 14.02], [-5.41, 8.19, 14.35], [-5.27, 5.41, 14.38], [-1.73, 3.79, 14.72], [-8.25, 6.5, 14.77], [-7.36, 9.45, 14.78], [-3.81, 1.53, 14.83], [-2.58, 0.86, 15.05], [-9.45, 7.15, 15.09], [-9.47, 10.52, 15.21], [-6.22, 8.76, 15.22], [-2.83, 4.46, 15.25], [-8.34, 9.97, 15.63], [-5.73, 2.75, 15.65], [-0.79, 3.3, 15.66], [-4.64, 2.04, 15.86], [-7.49, 6.03, 15.88], [-2.25, 0.64, 16.39], [-1.54, 7.43, 16.41], [-6.04, 8.69, 16.61], [-2.63, 8.14, 16.62], [-3.09, 4.58, 16.64], [-8.08, 9.86, 17.01], [-0.97, 3.36, 17.04], [-4.22, 5.12, 17.06], [-4.2, 1.76, 17.18], [-7.83, 6.26, 17.22], [-9.06, 6.93, 17.43], [-2.11, 4.05, 17.49], [-3.0, 1.1, 17.5], [-6.97, 9.19, 17.55], [-0.03, 0.01, 17.88], [-8.5, 2.79, 17.91], [-7.07, 5.91, 18.24], [-6.01, 3.44, 18.37], [-4.46, 7.33, 18.42], [-2.56, 0.93, 18.73], [-6.79, 8.98, 18.84], [-2.62, 8.98, 19.7], [-6.73, 0.93, 19.81], [-8.55, 7.41, 20.01], [-1.87, 3.37, 20.07], [-2.7, 5.87, 20.13], [-4.44, 2.8, 21.08], [-4.24, 0.09, 20.49], [-2.9, 9.11, 20.97], [-7.2, 1.01, 21.02], [-6.39, 4.19, 21.15], [-4.63, 6.8, 21.14], [-3.45, 6.05, 21.19], [-8.33, 1.77, 21.35], [-8.59, 5.13, 21.28], [-5.43, 3.35, 21.74], [-3.99, 9.85, 21.46], [-7.5, 4.65, 21.85], [-6.66, 7.59, 22.08], [-2.13, 8.49, 22.0], [-5.53, 6.92, 22.2], [-6.56, 0.36, 22.09], [-3.14, 5.49, 22.45], [-17.09, 2.2, 22.63], [-5.64, 3.12, 23.13], [-1.57, 2.78, 22.86], [-4.45, 9.82, 22.78], [-7.49, 4.55, 23.26], [-2.52, 8.43, 23.32], [-5.56, 10.44, 23.13], [-5.15, 6.32, 23.43], [-6.9, 0.6, 23.41], [-8.1, 1.28, 23.67], [-3.72, 9.06, 23.71], [-3.98, 5.58, 23.56], [-6.63, 3.7, 23.94], [-17.56, 5.23, 24.07], [-9.73, 7.92, 24.2], [-6.12, 0.21, 24.42], [-7.07, 8.59, 24.44], [-3.62, 1.96, 24.24], [-3.59, 4.93, 24.67], [-6.75, 3.4, 25.22], [-11.1, 8.43, 7.21], [-17.3, 10.65, 7.6], [-17.32, 7.1, 7.65], [-10.18, 3.11, 7.95], [-11.16, 5.43, 7.92], [-12.6, 2.24, 8.28], [-14.83, 10.38, 8.26], [-11.29, 8.79, 8.44], [-15.55, 0.35, 8.73], [-14.63, 3.55, 8.46], [-13.28, 6.45, 8.52], [-12.04, 5.87, 8.8], [-16.68, 1.17, 8.97], [-16.64, 4.83, 8.76], [-13.5, 2.92, 8.98], [-12.37, 9.53, 8.96], [-15.52, 4.28, 9.24], [-15.14, 7.83, 9.17], [-10.35, 8.36, 9.45], [-14.04, 7.14, 9.46], [-14.75, 0.09, 9.9], [-11.73, 5.73, 10.19], [-8.65, 1.73, 10.22], [-13.35, 3.0, 10.38], [-9.72, 2.5, 10.39], [-12.55, 9.82, 10.32], [-15.27, 4.38, 10.63], [-10.43, 8.66, 10.81], [-13.68, 10.38, 10.73], [-13.58, 7.09, 10.81], [-14.97, 0.65, 11.16], [-16.12, 1.45, 11.27], [-11.51, 9.48, 11.2], [-12.43, 6.38, 11.22], [-14.23, 3.67, 11.26], [-9.39, 5.35, 11.6], [-17.93, 8.18, 11.71], [-14.19, 0.45, 12.2], [-15.4, 8.72, 12.1], [-11.71, 1.82, 12.16], [-11.98, 6.33, 12.46], [-14.06, 3.58, 12.57], [-9.89, 3.58, 13.43], [-16.15, 6.33, 13.54], [-15.89, 1.94, 13.85], [-11.26, 8.84, 13.9], [-10.17, 0.51, 14.02], [-13.75, 8.19, 14.35], [-13.61, 5.41, 14.38], [-10.07, 3.79, 14.72], [-16.59, 6.5, 14.77], [-15.7, 9.45, 14.78], [-12.16, 1.53, 14.83], [-10.93, 0.86, 15.05], [-17.79, 7.15, 15.09], [-17.81, 10.52, 15.21], [-14.56, 8.76, 15.22], [-11.17, 4.46, 15.25], [-16.68, 9.97, 15.63], [-14.07, 2.75, 15.65], [-9.14, 3.3, 15.66], [-12.98, 2.04, 15.86], [-15.83, 6.03, 15.88], [-10.59, 0.64, 16.39], [-9.88, 7.43, 16.41], [-14.38, 8.69, 16.61], [-10.97, 8.14, 16.62], [-11.43, 4.58, 16.64], [-16.42, 9.86, 17.01], [-9.31, 3.36, 17.04], [-12.56, 5.12, 17.06], [-12.54, 1.76, 17.18], [-16.17, 6.26, 17.22], [-17.4, 6.93, 17.43], [-10.46, 4.05, 17.49], [-11.34, 1.1, 17.5], [-15.31, 9.19, 17.55], [-8.37, 0.01, 17.88], [-16.84, 2.79, 17.91], [-15.41, 5.91, 18.24], [-14.35, 3.44, 18.37], [-12.8, 7.33, 18.42], [-10.9, 0.93, 18.73], [-15.13, 8.98, 18.84], [-10.96, 8.98, 19.7], [-15.07, 0.93, 19.81], [-17.03, 7.29, 19.98], [-10.21, 3.36, 20.01], [-11.65, 5.8, 20.9], [-12.57, 2.7, 20.73], [-12.55, 0.03, 20.53], [-11.16, 9.11, 20.99], [-15.51, 1.16, 21.02], [-14.47, 4.0, 21.19], [-13.68, 7.07, 21.24], [-12.52, 6.4, 21.67], [-16.74, 1.76, 21.35], [-16.49, 5.18, 21.68], [-13.27, 3.39, 21.59], [-12.24, 9.81, 21.55], [-15.33, 4.67, 22.04], [-15.55, 8.5, 21.77], [-10.27, 8.53, 21.95], [-14.55, 7.73, 22.12], [-14.73, 0.82, 22.19], [-12.32, 6.46, 23.08], [-8.81, 1.93, 22.66], [-12.94, 3.51, 22.96], [-9.86, 2.69, 22.89], [-12.55, 9.87, 22.92], [-14.93, 4.74, 23.41], [-10.51, 8.56, 23.32], [-13.66, 10.45, 23.32], [-14.34, 7.55, 23.51], [-14.96, 1.39, 23.44], [-16.13, 2.1, 23.64], [-11.62, 9.26, 23.79], [-13.17, 7.03, 24.02], [-13.82, 4.06, 23.91], [-10.08, 5.24, 23.5], [-1.79, 7.86, 24.28], [-14.11, 1.19, 24.45], [-16.18, 9.36, 24.17], [-11.45, 1.8, 24.68], [-12.87, 7.05, 25.32], [-13.57, 3.96, 25.22], [-3.78, 8.51, 37.59], [-16.0, 0.11, 37.52], [-17.79, 9.11, 34.95], [-4.12, 10.31, 35.07], [-3.77, 8.51, 32.38], [-16.0, 0.11, 32.38], [-17.99, 9.02, 29.97], [-4.43, 9.82, 29.6], [-3.17, 8.58, 26.39], [-17.61, 10.28, 27.39], [-15.14, 9.71, 37.59], [-10.68, 1.31, 37.52], [-12.47, 10.31, 34.95], [-13.33, 0.71, 35.07], [-15.13, 9.71, 32.38], [-10.67, 1.31, 32.38], [-12.29, 10.49, 29.9], [-13.57, 0.65, 29.72], [-14.59, 9.54, 27.78], [-9.8, 2.4, 27.52], [-7.66, 0.12, 37.59], [-5.36, 2.51, 37.52], [-4.99, 0.71, 34.95], [-8.01, 1.91, 35.07], [-7.65, 0.11, 32.38], [-5.35, 2.51, 32.38], [-5.2, 0.64, 30.01], [-8.08, 2.24, 29.49], [-6.94, 1.15, 26.48], [-4.46, 2.31, 27.7], [-2.34, 1.32, 37.59], [-16.72, 3.71, 37.52], [-16.35, 1.91, 34.95], [-2.69, 3.11, 35.07], [-2.33, 1.31, 32.38], [-16.71, 3.71, 32.38], [-16.34, 1.89, 29.91], [-2.86, 3.04, 29.75], [-1.63, 1.29, 27.63], [-16.8, 4.06, 27.38], [-13.7, 2.51, 37.59], [-11.4, 4.91, 37.52], [-11.03, 3.11, 34.95], [-14.05, 4.31, 35.07], [-13.69, 2.51, 32.38], [-11.39, 4.91, 32.38], [-11.67, 3.12, 29.78], [-14.52, 4.43, 29.69], [-14.49, 2.14, 26.72], [-10.72, 4.89, 27.41], [-8.38, 3.71, 37.59], [-6.08, 6.11, 37.52], [-5.71, 4.31, 34.95], [-8.73, 5.51, 35.07], [-8.37, 3.71, 32.38], [-6.07, 6.11, 32.38], [-5.66, 4.41, 29.85], [-9.09, 5.19, 29.77], [-7.7, 4.67, 27.12], [-5.56, 6.96, 27.36], [-3.06, 4.91, 37.59], [-17.44, 7.31, 37.52], [-17.07, 5.51, 34.95], [-3.41, 6.71, 35.07], [-3.05, 4.91, 32.38], [-17.43, 7.31, 32.38], [-17.54, 5.5, 29.85], [-3.83, 7.14, 29.43], [-3.32, 4.98, 27.06], [-16.87, 7.38, 27.41], [-14.42, 6.11, 37.59], [-12.12, 8.51, 37.52], [-11.75, 6.71, 34.95], [-14.77, 7.91, 35.07], [-14.41, 6.11, 32.38], [-12.11, 8.51, 32.38], [-11.7, 6.83, 29.78], [-15.02, 7.33, 29.65], [-14.1, 5.74, 26.99], [-11.78, 10.76, 27.07], [-9.1, 7.31, 37.59], [-6.8, 9.71, 37.52], [-6.43, 7.91, 34.95], [-9.45, 9.11, 35.07], [-9.09, 7.31, 32.38], [-6.79, 9.71, 32.38], [-7.12, 7.98, 29.59], [-9.62, 9.66, 28.75], [-10.89, 7.94, 26.42], [-6.1, 10.13, 27.44]], "relaxed_positions_A": [[-2.76, 8.43, 7.21], [-8.96, 10.65, 7.6], [-8.98, 7.1, 7.65], [-1.84, 3.11, 7.95], [-2.82, 5.43, 7.92], [-4.26, 2.24, 8.28], [-6.49, 10.38, 8.26], [-2.95, 8.79, 8.44], [-7.21, 0.35, 8.73], [-6.29, 3.55, 8.46], [-4.93, 6.45, 8.52], [-3.7, 5.87, 8.8], [-8.34, 1.17, 8.97], [-8.29, 4.83, 8.76], [-5.16, 2.92, 8.98], [-4.02, 9.53, 8.96], [-7.18, 4.28, 9.24], [-6.8, 7.83, 9.17], [-2.01, 8.36, 9.45], [-5.7, 7.14, 9.46], [-6.41, 0.09, 9.9], [-3.39, 5.73, 10.19], [-17.0, 1.73, 10.22], [-5.01, 3.0, 10.38], [-1.38, 2.5, 10.39], [-4.2, 9.82, 10.32], [-6.92, 4.38, 10.63], [-2.09, 8.66, 10.81], [-5.33, 10.38, 10.73], [-5.23, 7.09, 10.81], [-6.62, 0.65, 11.16], [-7.78, 1.45, 11.27], [-3.17, 9.48, 11.2], [-4.09, 6.38, 11.22], [-5.89, 3.67, 11.26], [-17.73, 5.35, 11.6], [-9.59, 8.18, 11.71], [-5.85, 0.45, 12.2], [-7.06, 8.72, 12.1], [-3.37, 1.82, 12.16], [-3.63, 6.33, 12.46], [-5.72, 3.58, 12.57], [-1.54, 3.58, 13.43], [-7.8, 6.33, 13.54], [-7.55, 1.94, 13.85], [-2.92, 8.84, 13.9], [-1.83, 0.51, 14.02], [-5.41, 8.19, 14.35], [-5.27, 5.41, 14.38], [-1.73, 3.79, 14.72], [-8.25, 6.5, 14.77], [-7.36, 9.45, 14.78], [-3.81, 1.53, 14.83], [-2.58, 0.86, 15.05], [-9.45, 7.15, 15.09], [-9.47, 10.52, 15.21], [-6.22, 8.76, 15.22], [-2.83, 4.46, 15.25], [-8.34, 9.97, 15.63], [-5.73, 2.75, 15.65], [-0.79, 3.3, 15.66], [-4.64, 2.04, 15.86], [-7.49, 6.03, 15.88], [-2.25, 0.64, 16.39], [-1.54, 7.43, 16.41], [-6.04, 8.69, 16.61], [-2.63, 8.14, 16.62], [-3.09, 4.58, 16.64], [-8.08, 9.86, 17.01], [-0.97, 3.36, 17.04], [-4.22, 5.12, 17.06], [-4.2, 1.76, 17.18], [-7.83, 6.26, 17.22], [-9.06, 6.93, 17.43], [-2.11, 4.05, 17.49], [-3.0, 1.1, 17.5], [-6.97, 9.19, 17.55], [-0.03, 0.01, 17.88], [-8.5, 2.79, 17.91], [-7.07, 5.91, 18.24], [-6.01, 3.44, 18.37], [-4.46, 7.33, 18.42], [-2.56, 0.93, 18.73], [-6.79, 8.98, 18.84], [-2.62, 8.98, 19.7], [-6.73, 0.93, 19.81], [-8.53, 7.37, 20.14], [-1.87, 3.39, 20.21], [-2.72, 5.88, 20.09], [-4.52, 2.94, 20.77], [-4.25, 0.12, 20.6], [-2.9, 9.13, 20.98], [-7.23, 1.03, 21.02], [-6.49, 4.24, 21.11], [-4.64, 6.8, 21.09], [-3.46, 6.04, 21.17], [-8.39, 1.76, 21.31], [-8.68, 5.16, 21.44], [-5.45, 3.43, 21.59], [-4.0, 9.85, 21.46], [-7.57, 4.62, 21.93], [-6.65, 7.65, 22.03], [-2.1, 8.52, 21.97], [-5.54, 6.95, 22.16], [-6.58, 0.42, 22.1], [-3.16, 5.47, 22.41], [-17.15, 2.07, 22.65], [-5.51, 3.12, 22.96], [-1.64, 2.64, 22.86], [-4.42, 9.83, 22.8], [-7.48, 4.38, 23.3], [-2.45, 8.45, 23.31], [-5.53, 10.45, 23.14], [-5.17, 6.34, 23.38], [-6.99, 0.58, 23.44], [-8.21, 1.25, 23.63], [-3.66, 9.07, 23.7], [-3.99, 5.6, 23.55], [-6.49, 3.58, 23.88], [-17.57, 5.15, 24.17], [-9.65, 7.87, 24.14], [-6.25, 0.16, 24.45], [-7.01, 8.58, 24.54], [-3.7, 1.94, 24.45], [-3.57, 5.02, 24.67], [-6.46, 3.2, 25.14], [-11.1, 8.43, 7.21], [-17.3, 10.65, 7.6], [-17.32, 7.1, 7.65], [-10.18, 3.11, 7.95], [-11.16, 5.43, 7.92], [-12.6, 2.24, 8.28], [-14.83, 10.38, 8.26], [-11.29, 8.79, 8.44], [-15.55, 0.35, 8.73], [-14.63, 3.55, 8.46], [-13.28, 6.45, 8.52], [-12.04, 5.87, 8.8], [-16.68, 1.17, 8.97], [-16.64, 4.83, 8.76], [-13.5, 2.92, 8.98], [-12.37, 9.53, 8.96], [-15.52, 4.28, 9.24], [-15.14, 7.83, 9.17], [-10.35, 8.36, 9.45], [-14.04, 7.14, 9.46], [-14.75, 0.09, 9.9], [-11.73, 5.73, 10.19], [-8.65, 1.73, 10.22], [-13.35, 3.0, 10.38], [-9.72, 2.5, 10.39], [-12.55, 9.82, 10.32], [-15.27, 4.38, 10.63], [-10.43, 8.66, 10.81], [-13.68, 10.38, 10.73], [-13.58, 7.09, 10.81], [-14.97, 0.65, 11.16], [-16.12, 1.45, 11.27], [-11.51, 9.48, 11.2], [-12.43, 6.38, 11.22], [-14.23, 3.67, 11.26], [-9.39, 5.35, 11.6], [-17.93, 8.18, 11.71], [-14.19, 0.45, 12.2], [-15.4, 8.72, 12.1], [-11.71, 1.82, 12.16], [-11.98, 6.33, 12.46], [-14.06, 3.58, 12.57], [-9.89, 3.58, 13.43], [-16.15, 6.33, 13.54], [-15.89, 1.94, 13.85], [-11.26, 8.84, 13.9], [-10.17, 0.51, 14.02], [-13.75, 8.19, 14.35], [-13.61, 5.41, 14.38], [-10.07, 3.79, 14.72], [-16.59, 6.5, 14.77], [-15.7, 9.45, 14.78], [-12.16, 1.53, 14.83], [-10.93, 0.86, 15.05], [-17.79, 7.15, 15.09], [-17.81, 10.52, 15.21], [-14.56, 8.76, 15.22], [-11.17, 4.46, 15.25], [-16.68, 9.97, 15.63], [-14.07, 2.75, 15.65], [-9.14, 3.3, 15.66], [-12.98, 2.04, 15.86], [-15.83, 6.03, 15.88], [-10.59, 0.64, 16.39], [-9.88, 7.43, 16.41], [-14.38, 8.69, 16.61], [-10.97, 8.14, 16.62], [-11.43, 4.58, 16.64], [-16.42, 9.86, 17.01], [-9.31, 3.36, 17.04], [-12.56, 5.12, 17.06], [-12.54, 1.76, 17.18], [-16.17, 6.26, 17.22], [-17.4, 6.93, 17.43], [-10.46, 4.05, 17.49], [-11.34, 1.1, 17.5], [-15.31, 9.19, 17.55], [-8.37, 0.01, 17.88], [-16.84, 2.79, 17.91], [-15.41, 5.91, 18.24], [-14.35, 3.44, 18.37], [-12.8, 7.33, 18.42], [-10.9, 0.93, 18.73], [-15.13, 8.98, 18.84], [-10.96, 8.98, 19.7], [-15.07, 0.93, 19.81], [-17.02, 7.28, 20.09], [-10.25, 3.43, 20.11], [-11.75, 5.77, 20.4], [-12.64, 2.68, 20.58], [-12.53, 0.01, 20.65], [-11.14, 9.12, 21.0], [-15.52, 1.11, 21.03], [-14.57, 3.91, 21.09], [-13.68, 6.99, 21.1], [-12.47, 6.31, 21.36], [-16.78, 1.64, 21.35], [-16.6, 5.07, 21.6], [-13.36, 3.31, 21.47], [-12.23, 9.76, 21.57], [-15.42, 4.59, 21.96], [-15.47, 8.39, 21.86], [-10.21, 8.57, 21.92], [-14.42, 7.64, 22.11], [-14.72, 0.79, 22.17], [-12.08, 6.3, 22.71], [-8.89, 1.9, 22.62], [-13.01, 3.42, 22.82], [-9.97, 2.64, 22.8], [-12.51, 9.82, 22.95], [-14.98, 4.69, 23.3], [-10.44, 8.53, 23.3], [-13.62, 10.41, 23.33], [-14.01, 7.47, 23.44], [-14.98, 1.29, 23.46], [-16.18, 1.96, 23.65], [-11.57, 9.18, 23.78], [-12.83, 6.83, 23.78], [-13.85, 4.01, 23.78], [-10.05, 5.13, 23.94], [-1.7, 7.88, 24.24], [-14.12, 1.1, 24.46], [-15.97, 9.21, 24.41], [-11.5, 1.74, 24.72], [-12.39, 6.66, 25.01], [-13.55, 3.94, 25.07], [-3.73, 8.58, 37.68], [-15.96, 0.18, 37.62], [-17.74, 9.17, 35.05], [-4.08, 10.38, 35.16], [-3.72, 8.58, 32.48], [-15.95, 0.18, 32.48], [-18.06, 8.93, 29.97], [-4.47, 9.88, 29.66], [-3.08, 8.51, 26.44], [-17.78, 10.47, 27.45], [-15.09, 9.78, 37.68], [-10.64, 1.38, 37.62], [-12.42, 10.37, 35.05], [-13.29, 0.78, 35.16], [-15.08, 9.78, 32.48], [-10.63, 1.38, 32.48], [-12.61, 10.4, 30.0], [-13.69, 0.69, 29.9], [-14.92, 9.51, 27.91], [-9.74, 2.51, 27.42], [-7.62, 0.18, 37.68], [-5.31, 2.58, 37.62], [-4.95, 0.77, 35.05], [-7.96, 1.98, 35.16], [-7.61, 0.18, 32.48], [-5.3, 2.58, 32.48], [-5.2, 0.66, 30.04], [-8.24, 2.11, 29.56], [-6.92, 0.88, 26.73], [-4.54, 2.56, 27.77], [-2.29, 1.38, 37.68], [-16.67, 3.78, 37.62], [-16.31, 1.97, 35.05], [-2.64, 3.18, 35.16], [-2.29, 1.38, 32.48], [-16.67, 3.78, 32.48], [-16.45, 1.89, 29.93], [-2.96, 3.1, 29.87], [-1.75, 1.42, 27.64], [-16.7, 4.19, 27.44], [-13.65, 2.58, 37.68], [-11.35, 4.98, 37.62], [-10.99, 3.17, 35.05], [-14.0, 4.38, 35.16], [-13.65, 2.58, 32.48], [-11.34, 4.98, 32.48], [-11.54, 3.11, 29.84], [-14.53, 4.47, 29.71], [-14.46, 2.24, 26.77], [-10.54, 5.02, 27.48], [-8.33, 3.78, 37.68], [-6.03, 6.18, 37.62], [-5.66, 4.37, 35.05], [-8.68, 5.58, 35.16], [-8.32, 3.78, 32.48], [-6.02, 6.18, 32.48], [-5.76, 4.37, 29.99], [-9.03, 5.21, 29.74], [-7.46, 4.46, 27.1], [-5.59, 6.99, 27.39], [-3.01, 4.98, 37.68], [-17.39, 7.38, 37.62], [-17.02, 5.57, 35.05], [-3.36, 6.78, 35.16], [-3.0, 4.98, 32.48], [-17.38, 7.38, 32.48], [-17.65, 5.5, 30.0], [-3.96, 7.14, 29.58], [-3.2, 5.2, 27.12], [-16.85, 7.05, 27.39], [-14.37, 6.18, 37.68], [-12.07, 8.58, 37.62], [-11.7, 6.77, 35.05], [-14.72, 7.98, 35.16], [-14.36, 6.18, 32.48], [-12.06, 8.58, 32.48], [-11.77, 6.76, 29.88], [-15.1, 7.15, 29.67], [-13.89, 5.77, 26.89], [-12.08, 10.84, 27.12], [-9.05, 7.38, 37.68], [-6.75, 9.78, 37.62], [-6.38, 7.97, 35.05], [-9.4, 9.18, 35.16], [-9.04, 7.38, 32.48], [-6.74, 9.78, 32.48], [-7.11, 8.04, 29.66], [-9.85, 9.6, 29.11], [-10.9, 8.1, 26.41], [-6.0, 10.03, 27.42]], "largest_force_eV_per_A": 0.175}, "notes_on_the_results": {"warnings": ["The joined cell has rearranged, moving an atom of O in BaB₂O₄ by 1.4 Å and an atom of Zn in LaZn by 2.3 Å, and another search could end elsewhere.", "In the joined cell, through much of the slab of LaZn, some distances between neighbours have changed by about 0.4 Å beyond any strain, so it may no longer have the structure that is named."]}, "run_times": ["structure search with the learned potential PET-MAD and D3 (342 atoms): 2,128 s on 16 vCPUs (AMD EPYC).", "r²SCAN+rVV10 potentials and edges of a bulk crystal in our DFT code (42 atoms): 18 s on 16 vCPUs (AMD EPYC).", "HSE06 band edges of a bulk crystal in our DFT code (42 atoms): 25 s on 60 vCPUs (AMD EPYC).", "r²SCAN+rVV10 relaxation of a slab in our DFT code (342 atoms): 3,242 s on 60 vCPUs (AMD EPYC).", "r²SCAN+rVV10 single point of a slab in our DFT code (342 atoms): 527 s on 60 vCPUs (AMD EPYC).", "r²SCAN+rVV10 relaxation of a slab in our DFT code, 2 runs (90 to 252 atoms): 49 to 557 s each on 16 vCPUs (Intel Xeon).", "r²SCAN+rVV10 single point of a slab in our DFT code, 2 runs (90 to 252 atoms): 98 to 461 s each on 16 vCPUs (Intel Xeon).", "r²SCAN+rVV10 relaxation of a slab in our DFT code, with no result as it stopped with an error, 2 runs: 1,009 to 1,105 s each on 16 vCPUs (Intel Xeon)."]}